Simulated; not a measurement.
{"formula": "Hf4VRu5", "space_group": "P4/mmm", "property": "orbital make-up of the electronic states", "method": {"name": "r²SCAN, with Löwdin's projections of the states", "program": "our DFT code", "known_error": "In our tests on 61 crystals, our DFT code and VASP agreed within 0.05 eV on a centre and 1 point on a share nine times in ten, but another choice of orbitals often changes a share by 10 to 60% of itself, and typically moves a centre by 0.1 eV, or by 0.3 for an early metal's d and 0.7 for a metal's p."}, "notes": ["Our DFT code projects the states on free atoms' orbitals, made orthogonal by Löwdin's method, and our own script averages over energy, so counts and shares are approximate.", "A shell's centre is the mean energy of the middle 80% of its filled states, over all its element's atoms, and its marks are the means around their 10% and 90% points. Its count includes its share of the bonds, so a formally empty shell has one too.", "Energies are from the Fermi level, and states are counted down to −12 eV, or −17 for Hf 5d and V 3d. A shell may have gaps between its marks, so its centre is a mean and needn't be a level. Weight in a distant band can pull a mark far out, and the centre too.", "Densities of states are of both spins, and are converged to about 5%, except beside narrow peaks and in dips. Those at the Fermi level are averaged over about 0.1 eV, so beside a steep edge they take in its tail.", "The rest of the states lies in shells that aren't named, such as most elements' outer s, or in no orbital, as between the atoms. Most metals' empty p shells aren't projected on, so their neighbours' counts and shares take in part of that weight.", "These states are calculated without spin–orbit coupling, which would split Hf 5d.", "The remaining notes are on the crystal's structure and ground state.", "r²SCAN can give a metal moments that are too large, or that the real one lacks, and can choose the wrong order."], "values": {"filled_shells": {"Hf 5d": {"electrons_per_atom": 2.9, "centre_eV": -3.17, "lower_mark_eV": -4.9, "upper_mark_eV": -1.3}, "V 3d": {"electrons_per_atom": 3.7, "centre_eV": -2.42, "lower_mark_eV": -4.5, "upper_mark_eV": -0.5}, "Ru 4d": {"electrons_per_atom": 7.4, "centre_eV": -2.99, "lower_mark_eV": -4.6, "upper_mark_eV": -1.6}}, "states_at_the_fermi_level_per_eV_per_atom": 0.28, "mean_states_per_eV_per_atom_in_ranges_from_the_fermi_level": {"−1.5 to 0 eV": 0.45, "−0.3 to 0 eV": 0.21, "0 to 0.3 eV": 0.43, "0 to 1.5 eV": 0.99}, "shares_at_the_fermi_level_percent": {"Ru 4d": 37, "V 3d": 26, "Hf 5d": 23, "the rest": 14}, "states_at_the_fermi_level_per_eV_per_atom_of_its_element": {"Hf 5d": 0.16, "V 3d": 0.71, "Ru 4d": 0.21}}, "structure": {"cell": {"a": 3.198, "c": 15.844}, "sites": [["Hf", "2g", 0, 0, 0.1918], ["Hf", "2g", 0, 0, 0.3972], ["V", "1a", 0, 0, 0], ["Ru", "1d", 0.5, 0.5, 0.5], ["Ru", "2h", 0.5, 0.5, 0.0909], ["Ru", "2h", 0.5, 0.5, 0.2953]], "relaxed_in": "r²SCAN", "starting_structure": "a guess, made by putting other elements into a known structure and scaling its cell"}, "ground_state": {"method": "r²SCAN", "program": "our DFT code", "energy_above_hull_meV_per_atom": 44, "magnetic_order": "antiferromagnetic"}, "notes_on_the_results": {"notes": ["Within 1.5 eV of the Fermi level the density of states, per eV and atom and averaged over about 0.1 eV, is highest (1.34) at +1.25 eV. Within 1.5 eV of the Fermi level it is lowest (0.19) at −0.15 eV."]}, "run_times": {"this_property": ["Our DFT code, r²SCAN single point with density of states (20 atoms, 396 k-points, 2,541-point k-mesh for the density of states, spin-polarised): 3.8 min on 16 vCPUs (AMD EPYC)."]}}